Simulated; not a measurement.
{"material": "P4/nmm ZrS(001) on Immm CsS(011)", "family": "metals on semiconductors and insulators", "design": {"substrate": "CsS", "film": "ZrS", "fit": 1}, "method": "One abrupt interface between two stoichiometric slabs in vacuum, at 0 K, with the film strained to the substrate. Each crystal was relaxed beforehand in r²SCAN+rVV10 in VASP. The learned potential PET-MAD ranked its faces and endings, and with D3 chose the arrangement, and but for a ferromagnet set the film's thinning and inner displacements and each slab's far face, which DFT holds as they are. r²SCAN+rVV10 in our DFT code (PAW, 480 eV, dipole correction) relaxed up to 6 Å on each side of the interface, and the same atoms of each slab alone, for up to three pairs of endings. The values are those of the pair with the highest work of separation less what its two cuts cost in the potential. Band edges are those of the unstrained bulk crystals in HSE06, plus any spin–orbit shift from r²SCAN in VASP, lined up by the atoms' potentials in each slab's middle, and followed to the interface along any field there.", "check_against_measurements": {"summary": "The barriers were compared with published measurements on 249 pairs, whatever face was measured and with a pair's two barriers related by its measured gap, and were 0.45 eV off for electrons and 0.53 for holes (root mean square), with the largest misses on wide gaps. Their differences between two substrates under one metal beat predicting none, though for electrons only narrowly without the gaps of over 5 eV, but those between two metals on one substrate didn't: they were 0.44 eV off against 0.38, though 70% of those measured at 0.2 eV or more had the right sign. The works were compared with those of 62 pairs, mostly from liquid drops on ceramics or glass and then raised by 28% (the median by which the solid metals' calculated surface energies exceed their liquids' measured surface tensions), and were 0.76 J/m² too high on average, most of all on nitrides, SiC and diamond, and their differences were worse than predicting none (1.04 against 0.54 J/m²). The dipole is unchecked. Where two metals' barriers were calculated to differ by 0.65 eV or more, the measured difference was typically a third of that, so a ranking of metals is the calculation's, and may not hold in real contacts. The 25 electron barriers that were calculated at 0.6 eV or less, with 1.5 eV or more for holes, were 0.5 eV too low on average. About a fifth of the library was added after this comparison: most of its magnets, ordered alloys and semimetals, every crystal of over 24 atoms, and those with Pr, Nd or a noble gas. Eleven electron barriers with those metals, seven of them Cr's, were then 0.77 eV off, or 0.43 without Cr on BN, which was 2.2 eV too low. Three more were stopped unfinished.", "properties": {"electron barrier": {"bar": "missed, with an error in a change of substrate of 0.63 eV, against a bar of 0.40 and 1.31 for predicting no change", "least_change_taken_as_resolved": "0.65 eV"}, "hole barrier": {"bar": "missed, with an error in a change of substrate of 0.80 eV, against a bar of 0.40 and 1.71 for predicting no change", "least_change_taken_as_resolved": "0.8 eV"}}, "failed": {"a barrier's change between two metals on one substrate": "an error of 0.44 eV, against a bar of 0.40 and 0.38 for predicting no change", "work of separation": "an error in a change of 1.04 J/m², against a bar of 0.45 and 0.54 for predicting no change"}}, "known_limit": "Against measurements of liquid metals on crystals with a gap, this method's works of separation did worse than predicting no change. They are those of ideal, clean faces, and can be many times the measured ones, above all on diamond, SiC and nitrides. Our DFT code often warns that a k-mesh, which is shifted off Γ, lacks the crystal's symmetry. For 107 bulk crystals with that warning, the HSE06 gaps were within 0.1 eV of VASP's. Its effect on the slabs is untested.", "warnings": ["Nothing tests whether the two crystals would react, or whether this interface could be grown. Other faces, endings or oxygen contents can give very different values."], "substrate": {"formula": "CsS", "space_group": "Immm", "lattice_lengths_A": [5.132, 7.331, 8.886], "face": "(011)", "cells_in_the_ending": 1, "outer_planes_before_relaxing": "Cs, S at 0.5 Å, S at 2.1 Å, Cs at 2.7 Å", "hse06_gap_eV": 2.7, "spin_orbit_coupling_included": true, "bare_ionisation_energy_eV": 3.28, "bare_electron_affinity_eV": 0.58}, "film": {"formula": "ZrS", "space_group": "P4/nmm", "lattice_lengths_A": [3.592, 3.592, 5.526], "face": "(001)", "cells_in_the_ending": 1, "outer_planes_before_relaxing": "S, Zr at 0.6 Å, Zr at 2.7 Å", "bare_work_function_eV": 3.37}, "fit": "7 cells of ZrS(001) on 3 of CsS(011), with [110] along [100], in 88.7 Å² and 132 atoms; the film is strained by +1.0% and −2.8% in the plane and +1.5% along its normal", "values": {"electron_barrier_eV": 1.91, "hole_barrier_eV": 0.79, "work_of_separation_J_per_m2": 0.27, "shortest_distance_across_A": 3.53, "interface_dipole_eV": 0.88}, "standard_errors": {}, "definitions": {"electron_barrier_eV": "The substrate's conduction edge less the Fermi level.", "hole_barrier_eV": "The Fermi level less the substrate's valence edge.", "work_of_separation_J_per_m2": "The energy to part the interface into two relaxed slabs, with the film still strained.", "shortest_distance_across_A": "The shortest distance between an atom of the substrate and one of the film.", "interface_dipole_eV": "How far joining raises the film's levels against the substrate's, from where a common vacuum level puts them."}, "search": ["the learned potential PET-MAD, with D3's dispersion, relaxed 32 placings, and has a work of separation of 0.24 J/m² for this one", "CsS ends, before relaxing and in one cell of its face, in Cs, S at 0.5 Å, S at 2.1 Å, Cs at 2.7 Å", "ZrS ends, before relaxing and in one cell of its face, in S, Zr at 0.6 Å, Zr at 2.7 Å"], "other_endings": [], "bonding": "shortest distance across 3.53 Å (S–Cs, the film's atom first); contacts within 1.17 times their covalent radii and 0.7 Å of both atoms' shortest: S–Cs 6.8 per nm² at 3.53–3.97 Å, Zr–Cs 3.4 per nm² at 4.07–4.15 Å", "structure": {"cell_A": [[5.132, 0.0, 0.0], [-2.566, 17.279, 0.0], [0.0, 0.0, 51.2]], "symbols": "Cs S S Cs Cs S S Cs Cs S S Cs Cs S S Cs Cs S S Cs Cs S S Cs Cs S S Cs Cs S S Cs Cs S S Cs Cs S S Cs Cs S S Cs Cs S S Cs S Zr Zr S S Zr Zr S S Zr Zr S S Zr Zr S S Zr Zr S S Zr Zr S S Zr Zr S S Zr Zr S S Zr Zr S S Zr Zr S S Zr Zr S S Zr Zr S S Zr Zr S S Zr Zr S S Zr Zr S S Zr Zr S S Zr Zr S S Zr Zr S S Zr Zr S S Zr Zr S S Zr Zr S", "substrate_atoms": 48, "positions_from_the_learned_potential_A": [[-0.0, 2.55, 6.79], [2.56, 0.3, 7.29], [2.56, 1.63, 8.94], [2.56, 5.11, 9.44], [2.57, 1.47, 12.44], [2.57, 4.95, 12.96], [0.0, 0.53, 14.58], [0.0, 4.0, 15.1], [0.0, 0.38, 18.09], [0.0, 3.85, 18.61], [0.0, 5.19, 20.23], [2.57, 2.91, 20.75], [0.19, 4.97, 23.77], [2.8, 2.69, 24.19], [2.79, 3.98, 25.86], [0.23, 1.74, 26.28], [2.56, 8.31, 6.79], [-0.01, 6.06, 7.29], [-0.01, 7.39, 8.94], [-0.01, 10.87, 9.44], [0.0, 7.23, 12.44], [0.0, 10.7, 12.96], [2.57, 6.29, 14.58], [2.57, 9.76, 15.1], [2.57, 6.14, 18.09], [2.57, 9.61, 18.61], [2.57, 10.95, 20.23], [0.0, 8.67, 20.75], [2.45, 10.72, 23.83], [-0.13, 8.46, 24.22], [-0.13, 9.7, 25.92], [2.46, 7.46, 26.28], [-0.0, 14.07, 6.79], [2.56, 11.82, 7.29], [2.56, 13.15, 8.94], [2.56, 16.63, 9.44], [2.57, 12.99, 12.44], [2.57, 16.46, 12.96], [0.0, 12.04, 14.58], [0.0, 15.52, 15.1], [0.0, 11.89, 18.09], [0.0, 15.37, 18.61], [0.0, 16.71, 20.23], [2.57, 14.43, 20.75], [-0.08, 16.5, 23.75], [2.46, 14.22, 24.19], [2.47, 15.52, 25.84], [-0.1, 13.3, 26.3], [1.45, 1.44, 44.41], [-1.11, 16.26, 43.66], [1.46, 1.44, 41.73], [-1.11, 16.26, 40.99], [1.46, 1.45, 38.64], [-1.11, 16.26, 37.98], [1.46, 1.45, 35.93], [-1.11, 16.26, 35.26], [1.46, 1.45, 32.93], [-1.11, 16.26, 32.18], [1.44, 1.45, 30.28], [-1.12, 16.26, 29.48], [1.45, 6.38, 44.41], [1.45, 3.91, 43.66], [1.46, 6.38, 41.73], [1.46, 3.91, 40.99], [1.46, 6.39, 38.64], [1.46, 3.92, 37.98], [1.46, 6.39, 35.93], [1.46, 3.92, 35.26], [1.46, 6.38, 32.92], [1.45, 3.92, 32.17], [1.45, 6.38, 30.26], [1.43, 3.91, 29.48], [4.02, 3.91, 44.41], [4.02, 1.45, 43.66], [4.02, 3.91, 41.73], [4.03, 1.44, 40.99], [4.02, 3.92, 38.64], [4.02, 1.45, 37.98], [4.03, 3.92, 35.93], [4.03, 1.45, 35.26], [4.02, 3.92, 32.91], [4.02, 1.45, 32.19], [4.0, 3.92, 30.23], [4.0, 1.44, 29.51], [1.45, 11.32, 44.41], [1.45, 8.85, 43.66], [1.46, 11.32, 41.73], [1.46, 8.85, 40.99], [1.46, 11.33, 38.64], [1.46, 8.86, 37.98], [1.46, 11.33, 35.93], [1.46, 8.86, 35.26], [1.46, 11.32, 32.92], [1.47, 8.85, 32.17], [1.46, 11.31, 30.25], [1.47, 8.85, 29.49], [-1.12, 8.85, 44.41], [4.02, 6.38, 43.66], [-1.11, 8.85, 41.73], [4.03, 6.38, 40.99], [-1.11, 8.86, 38.64], [4.02, 6.39, 37.98], [-1.11, 8.86, 35.93], [4.03, 6.39, 35.26], [-1.1, 8.85, 32.91], [4.02, 6.38, 32.16], [-1.1, 8.87, 30.23], [4.02, 6.39, 29.47], [1.45, 16.26, 44.41], [1.45, 13.79, 43.66], [1.46, 16.26, 41.73], [1.46, 13.79, 40.99], [1.46, 16.26, 38.64], [1.46, 13.79, 37.98], [1.46, 16.26, 35.93], [1.46, 13.8, 35.26], [1.46, 16.26, 32.92], [1.46, 13.79, 32.19], [1.44, 16.25, 30.24], [1.45, 13.78, 29.5], [-1.12, 13.79, 44.41], [-1.11, 11.32, 43.66], [-1.11, 13.79, 41.73], [-1.11, 11.32, 40.99], [-1.11, 13.79, 38.64], [-1.11, 11.33, 37.98], [-1.11, 13.8, 35.93], [-1.11, 11.33, 35.26], [-1.1, 13.79, 32.93], [-1.1, 11.32, 32.18], [-1.12, 13.8, 30.28], [-1.1, 11.34, 29.48]], "relaxed_positions_A": [[-0.0, 2.55, 6.79], [2.56, 0.3, 7.29], [2.56, 1.63, 8.94], [2.56, 5.11, 9.44], [2.57, 1.47, 12.44], [2.57, 4.95, 12.96], [0.0, 0.53, 14.58], [0.0, 4.0, 15.1], [0.0, 0.38, 18.09], [0.0, 3.85, 18.61], [0.0, 5.19, 20.23], [2.57, 2.91, 20.75], [0.26, 5.03, 23.77], [2.89, 2.77, 24.23], [2.88, 4.01, 25.94], [0.32, 1.76, 26.28], [2.56, 8.31, 6.79], [-0.01, 6.06, 7.29], [-0.01, 7.39, 8.94], [-0.01, 10.87, 9.44], [0.0, 7.23, 12.44], [0.0, 10.7, 12.96], [2.57, 6.29, 14.58], [2.57, 9.76, 15.1], [2.57, 6.14, 18.09], [2.57, 9.61, 18.61], [2.57, 10.95, 20.23], [0.0, 8.67, 20.75], [2.39, 10.78, 23.82], [-0.2, 8.54, 24.28], [-0.22, 9.73, 26.04], [2.38, 7.46, 26.29], [-0.0, 14.07, 6.79], [2.56, 11.82, 7.29], [2.56, 13.15, 8.94], [2.56, 16.63, 9.44], [2.57, 12.99, 12.44], [2.57, 16.46, 12.96], [0.0, 12.04, 14.58], [0.0, 15.52, 15.1], [0.0, 11.89, 18.09], [0.0, 15.37, 18.61], [0.0, 16.71, 20.23], [2.57, 14.43, 20.75], [-0.06, 16.55, 23.76], [2.46, 14.28, 24.23], [2.5, 15.56, 25.91], [-0.1, 13.3, 26.29], [1.44, 1.43, 44.19], [-1.12, 16.24, 43.44], [1.45, 1.43, 41.51], [-1.12, 16.24, 40.76], [1.45, 1.44, 38.42], [-1.12, 16.25, 37.75], [1.45, 1.44, 35.71], [-1.12, 16.25, 35.04], [1.44, 1.44, 32.8], [-1.12, 16.25, 32.19], [1.44, 1.44, 30.2], [-1.12, 16.26, 29.44], [1.44, 6.37, 44.19], [1.44, 3.9, 43.44], [1.45, 6.37, 41.51], [1.45, 3.9, 40.76], [1.45, 6.37, 38.42], [1.45, 3.91, 37.75], [1.45, 6.38, 35.71], [1.45, 3.91, 35.04], [1.45, 6.38, 32.78], [1.44, 3.91, 32.18], [1.43, 6.36, 30.18], [1.4, 3.9, 29.44], [4.01, 3.9, 44.19], [4.01, 1.43, 43.44], [4.02, 3.9, 41.51], [4.02, 1.43, 40.76], [4.02, 3.91, 38.42], [4.02, 1.44, 37.75], [4.02, 3.91, 35.71], [4.02, 1.44, 35.04], [4.01, 3.91, 32.77], [4.01, 1.44, 32.19], [3.96, 3.91, 30.14], [3.99, 1.43, 29.47], [1.44, 11.3, 44.19], [1.44, 8.84, 43.44], [1.45, 11.3, 41.51], [1.45, 8.84, 40.76], [1.45, 11.31, 38.42], [1.45, 8.84, 37.75], [1.45, 11.31, 35.71], [1.45, 8.84, 35.04], [1.46, 11.31, 32.78], [1.46, 8.84, 32.17], [1.48, 11.3, 30.17], [1.5, 8.84, 29.46], [-1.12, 8.84, 44.19], [4.01, 6.37, 43.44], [-1.12, 8.84, 41.51], [4.02, 6.37, 40.76], [-1.12, 8.84, 38.42], [4.02, 6.38, 37.75], [-1.12, 8.85, 35.71], [4.02, 6.38, 35.04], [-1.11, 8.84, 32.77], [4.02, 6.38, 32.16], [-1.05, 8.86, 30.13], [4.01, 6.38, 29.43], [1.44, 16.24, 44.19], [1.44, 13.77, 43.44], [1.45, 16.24, 41.51], [1.45, 13.77, 40.76], [1.45, 16.25, 38.42], [1.45, 13.78, 37.75], [1.45, 16.25, 35.71], [1.45, 13.78, 35.04], [1.45, 16.25, 32.78], [1.45, 13.78, 32.19], [1.45, 16.24, 30.16], [1.45, 13.77, 29.48], [-1.12, 13.77, 44.19], [-1.12, 11.31, 43.44], [-1.12, 13.77, 41.51], [-1.12, 11.3, 40.76], [-1.12, 13.78, 38.42], [-1.12, 11.31, 37.75], [-1.12, 13.78, 35.71], [-1.12, 11.31, 35.04], [-1.11, 13.78, 32.8], [-1.1, 11.32, 32.18], [-1.13, 13.8, 30.2], [-1.08, 11.34, 29.44]], "largest_force_eV_per_A": 0.079}, "run_times": ["structure search with the learned potential PET-MAD and D3 (132 atoms): 151 s on 16 vCPUs (AMD EPYC).", "r²SCAN+rVV10 potentials and edges of a bulk crystal in our DFT code (4 atoms): 5 s on 16 vCPUs (AMD EPYC).", "HSE06 band edges of a bulk crystal in our DFT code (4 atoms): 7 s on 16 vCPUs (AMD EPYC).", "r²SCAN+rVV10 relaxation of a slab in our DFT code, 3 runs (48 to 132 atoms): 28 to 459 s each on 16 vCPUs (AMD EPYC).", "r²SCAN+rVV10 single point of a slab in our DFT code, 3 runs (48 to 132 atoms): 36 to 161 s each on 16 vCPUs (AMD EPYC)."]}